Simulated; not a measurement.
{"property": "how strain changes a point defect's energies", "host": "4H-SiC", "formula": "SiC", "defect": "B on a site of C paired with B on a site of Si", "symbol": "B_C–B_Si", "method": "Plane-wave PAW DFT, in a supercell of 400 sites with one k-point at Γ, Gaussian smearing of 0.01 eV and no symmetry, at 0 K and without vibrations, dispersion or spin–orbit coupling. Each charge starts from its own lowest site, structure and spin, which a search of many sites, rebonded shapes and random moves had found in r²SCAN and HSE06, without strain and with an older build. HSE06 relaxed the atoms to 0.005 eV/Å without strain, and to 0.01 at each strain of the series. DD-r²SCAN and r²SCAN each moved the atoms again, without strain. Each method has its own lattice and elastic constants, and its cutoff's middle is 390 eV in HSE06, 450 eV in DD-r²SCAN and 450 eV in r²SCAN. DD-r²SCAN is a dielectric-dependent global hybrid on r²SCAN, whose 15.1% of exact exchange is the inverse of r²SCAN's optical permittivity. G₀W₀ gives only the slope of the host's gap, on r²SCAN's orbitals and lattice and among 6×6×2 k-points. Each relaxed cell was searched for lower electronic states, with an open shell's net spin held. A strained one starts from the unstrained structure and magnetic order, so another form may come lower under strain. Dipoles come from the stress less the perfect supercell's, averaged over the defect's own symmetry. Charged formation energies have Kumagai and Oba's correction, with r²SCAN's static permittivity and its slope in the strain. Their dipoles take the band edge's own slope, in place of the program's estimated offset.", "known_error": "Against measurements, and as a share of their mean size, HSE06 missed the volumes of 12 dopants in Si, Ge, GaAs and diamond by 20% on average, the pressure shifts of 16 levels in Si, Ge, GaAs and InP by 19%, and the traceless dipoles of 6 defects in Si and diamond by 26%, with every clear sign right. Most of those levels' shifts are largely the band's own. No other host was checked, and so no oxide or nitride.", "definitions": "Strain and stress are positive in tension. The conventional cell's a lies along x and its b in the plane of x and y, and tensors are listed as xx, yy, zz, yz, xz and xy. The elastic dipole is minus the formation energy's slope in the strain, with the atoms' chemical potentials fixed. The relaxation volume is that energy's slope in the pressure, where 1 Å³ is 6.24 meV/GPa. It's the crystal's change of volume at a fixed number of sites. An atom's listed neighbours are only its nearest, and may leave out bonds that are over about a tenth longer. A charged defect's values depend on where its electrons go, and have the Fermi level tied to the valence band's top unless they name the conduction band. Where a strain splits either edge, dipoles and slopes take its mean, while the series takes the highest valence state and the lowest conduction one. Under biaxial strain the crystal is a film on the named plane with a free face, and under uniaxial stress a bar along the named direction with free sides, both by linear elasticity. Slopes are for the printed orientation under each equivalent plane or direction. The series takes at each sign the one that lowers the energy most, as if the defect could turn. Each charge is oriented and turned by itself, so the difference of two charges' printed slopes needn't be a level's. The values hold only for the printed form and its copies under the host's symmetry. Any form on an unlike site or along an unlike bond (basal instead of along c, or the reverse) wasn't strained, though it can lie close in energy and have slopes of the other sign.", "notes": ["At the charge -2: In the search this pair lay above its separated parts at every Fermi level, so it isn't bound, and would last only while they can't move."], "host_crystal": {"space_group": "P6_3mc", "a_b_c_Å": {"HSE06": [3.073, 3.073, 10.056], "DD-r²SCAN": [3.069, 3.069, 10.048], "r²SCAN": [3.078, 3.078, 10.077]}, "volume_per_atom_Å3": {"HSE06": 10.28, "DD-r²SCAN": 10.25, "r²SCAN": 10.33}, "bulk_modulus_GPa": {"HSE06": 233, "DD-r²SCAN": 235, "r²SCAN": 227}, "elastic_constants_in_HSE06_GPa": {"C11": 528, "C12": 115, "C13": 58, "C33": 577, "C44": 171, "C66": 207}, "band_gap_eV": {"HSE06": 3.15, "DD-r²SCAN": 3.51, "r²SCAN": 2.61}, "gap_under_pressure_meV_per_GPa": {"HSE06": 2.4, "DD-r²SCAN": 3.0, "r²SCAN": 2.2, "G₀W₀": 4.4}, "dipole_to_add_per_unit_charge_for_the_conduction_band_in_HSE06_eV": [-2.6, -2.6, 6.7, 0.0, 0.0, 0.0]}, "states": [{"charge": 0, "net_spin_μB": 0, "structure_in_HSE06": {"point_group_within_0.1_Å": "m", "in_words": "One B has 3 C at 1.63 to 1.64 Å, and lies 0.44 Å from a site of Si, which in the perfect crystal has 4 neighbours at a mean 1.89 Å. One B has 3 Si at 1.92 Å, and lies 0.21 Å from a site of C, which in the perfect crystal has 4 neighbours at a mean 1.88 Å.", "nearest_atoms_Å": ["B 0.00 1.19 0.42", "B 0.00 -1.19 -0.42", "C 1.41 1.60 -0.29", "C 0.00 0.83 2.02", "C -1.41 1.60 -0.29", "Si 1.63 -1.90 0.32", "Si -1.63 -1.90 0.32", "Si 0.00 -0.97 -2.33"]}, "Bader_charges_and_volumes_in_HSE06": "B +1.83 e and 3.4 Å³; B -1.96 e and 16.4 Å³; the perfect host's C -2.87 e and 16.3 Å³; the perfect host's Si +2.87 e and 4.3 Å³", "elastic_dipole_eV": {"HSE06": [0.3, -1.5, 0.9, 0.7, 0.0, 0.0], "DD-r²SCAN": [0.6, -0.9, 1.2, 0.8, 0.0, 0.0], "r²SCAN": [0.6, -1.8, 1.1, 0.6, 0.0, 0.0]}, "relaxation_volume_Å3": {"HSE06": 0.0, "DD-r²SCAN": 0.2, "r²SCAN": 0.0}, "slopes_of_the_formation_energy": {"meV_per_%_of_biaxial_strain": {"(0 0 1)": {"HSE06": 13, "DD-r²SCAN": 5, "r²SCAN": 14}}, "meV_per_%_of_strain_under_uniaxial_stress": {"[1 0 0]": {"HSE06": -6, "DD-r²SCAN": -7, "r²SCAN": -8}, "[1 1 0], [0 1 0]": {"HSE06": 11, "DD-r²SCAN": 6, "r²SCAN": 13}}}}, {"charge": -1, "net_spin_μB": 1, "structure_in_HSE06": {"point_group_within_0.04_Å": "m", "in_words": "One B has 3 C at 1.69 to 1.70 Å, and lies 0.24 Å from a site of Si, which in the perfect crystal has 4 neighbours at a mean 1.89 Å. One B has 3 Si at 1.93 Å and 1 B at 2.04 Å, and lies on a site of C, which in the perfect crystal has 4 neighbours at a mean 1.88 Å. The largest moments, in μB, are 0.28 on B and 0.19 on B.", "nearest_atoms_Å": ["B 0.00 0.96 0.34", "B 0.00 -0.96 -0.34", "C 1.43 1.58 -0.32", "C 0.00 0.77 2.03", "C -1.43 1.58 -0.32", "Si 1.57 -1.90 0.28", "Si -1.57 -1.90 0.28", "Si 0.00 -1.00 -2.27"]}, "Bader_charges_and_volumes_in_HSE06": "B +1.54 e and 4.1 Å³; B -2.12 e and 15.8 Å³", "elastic_dipole_eV": {"HSE06": [-2.4, -4.9, 2.0, -0.3, 0.0, 0.0], "DD-r²SCAN": [-2.1, -4.3, 2.4, -0.2, 0.0, 0.0], "r²SCAN": [-2.3, -4.9, 2.2, -0.2, 0.0, 0.0]}, "relaxation_volume_Å3": {"HSE06": -1.2, "DD-r²SCAN": -0.9, "r²SCAN": -1.1}, "relaxation_volume_with_the_Fermi_level_at_the_conduction_band_Å3": {"HSE06": -1.6, "DD-r²SCAN": -1.4, "r²SCAN": -1.5}, "slopes_of_the_formation_energy": {"meV_per_%_of_biaxial_strain": {"(0 0 1)": {"HSE06": 77, "DD-r²SCAN": 69, "r²SCAN": 75}}, "meV_per_%_of_strain_under_uniaxial_stress": {"[1 0 0]": {"HSE06": 15, "DD-r²SCAN": 14, "r²SCAN": 15}, "[1 1 0], [0 1 0]": {"HSE06": 38, "DD-r²SCAN": 34, "r²SCAN": 38}}}}, {"charge": -2, "net_spin_μB": 0, "structure_in_HSE06": {"point_group_within_0.1_Å": "m", "in_words": "One B has 3 C at 1.76 to 1.78 Å and 1 B at 1.77 Å, and lies on a site of Si, which in the perfect crystal has 4 neighbours at a mean 1.89 Å. One B has 1 B at 1.77 Å and 3 Si at 1.92 Å, and lies 0.18 Å from a site of C, which in the perfect crystal has 4 neighbours at a mean 1.88 Å.", "nearest_atoms_Å": ["B 0.00 0.83 0.29", "B 0.00 -0.83 -0.29", "C 1.45 1.64 -0.31", "C -1.45 1.64 -0.31", "C 0.00 0.80 2.07", "Si 1.52 -1.86 0.27", "Si -1.52 -1.86 0.27", "Si 0.00 -0.98 -2.20"]}, "Bader_charges_and_volumes_in_HSE06": "B +1.25 e and 4.7 Å³; B -2.19 e and 15.1 Å³", "elastic_dipole_eV": {"HSE06": [-4.2, -3.6, 4.2, 0.2, 0.0, 0.0], "DD-r²SCAN": [-3.8, -3.3, 4.8, 0.2, 0.0, 0.0], "r²SCAN": [-4.2, -3.7, 4.5, 0.2, 0.0, 0.0]}, "relaxation_volume_Å3": {"HSE06": -0.8, "DD-r²SCAN": -0.5, "r²SCAN": -0.8}, "relaxation_volume_with_the_Fermi_level_at_the_conduction_band_Å3": {"HSE06": -1.6, "DD-r²SCAN": -1.5, "r²SCAN": -1.5}, "slopes_of_the_formation_energy": {"meV_per_%_of_biaxial_strain": {"(0 0 1)": {"HSE06": 86, "DD-r²SCAN": 80, "r²SCAN": 87}}, "meV_per_%_of_strain_under_uniaxial_stress": {"[1 0 0]": {"HSE06": 38, "DD-r²SCAN": 35, "r²SCAN": 37}, "[1 1 0], [0 1 0]": {"HSE06": 32, "DD-r²SCAN": 31, "r²SCAN": 33}}}}], "levels": [{"transition": "(0/-1)", "above_the_valence_band_eV": {"HSE06": 1.46, "DD-r²SCAN": 1.52, "r²SCAN": 1.03}, "growth_of_its_distance_from_the_valence_band_meV_per_GPa": {"HSE06": -7, "DD-r²SCAN": -7, "r²SCAN": -7}, "growth_of_its_distance_from_the_conduction_band_meV_per_GPa": {"HSE06": 10, "DD-r²SCAN": 10, "r²SCAN": 9}}, {"transition": "(-1/-2)", "above_the_valence_band_eV": {"HSE06": 1.79, "DD-r²SCAN": 1.98, "r²SCAN": 1.45}, "growth_of_its_distance_from_the_valence_band_meV_per_GPa": {"HSE06": 3, "DD-r²SCAN": 2, "r²SCAN": 2}, "growth_of_its_distance_from_the_conduction_band_meV_per_GPa": {"HSE06": 0, "DD-r²SCAN": 1, "r²SCAN": 0}}], "agreement_of_the_methods": "Each of the defect's volumes and slopes has 3 methods. Of the 15 that aren't close to zero, they agree on every sign, and their range is a median 10% of the largest size. They agree on the order of the charges' volumes.", "series_in_HSE06": {"hydrostatic_pressure": {"volume_change_%": [-1.5, 0.0, 1.5], "pressure_GPa": [3.6, 0.0, -3.38], "band_gap_eV": [3.154, 3.146, 3.137], "charge_0": {"change_in_formation_energy_meV": [-4, 0, -2], "mean_distance_from_B_to_its_3_nearest_C_Å": [1.628, 1.636, 1.644], "mean_distance_from_B_to_its_3_nearest_Si_Å": [1.917, 1.924, 1.931]}, "charge_-1": {"change_in_formation_energy_meV": [-30, 0, 24], "mean_distance_from_B_to_its_3_nearest_C_Å": [1.686, 1.695, 1.704], "mean_distance_from_B_to_its_3_nearest_Si_Å": [1.923, 1.931, 1.939]}, "charge_-2": {"change_in_formation_energy_meV": [-21, 0, 15], "mean_distance_from_B_to_its_3_nearest_C_Å": [1.758, 1.77, 1.782], "mean_distance_from_B_to_its_1_nearest_B_Å": [1.757, 1.766, 1.774]}, "(0/-1)_above_the_valence_band_eV": [1.431, 1.457, 1.483], "(-1/-2)_above_the_valence_band_eV": [1.801, 1.792, 1.783]}, "biaxial_strain_on_(0 0 1)": {"strain_%": [-2.0, -1.0, 0.0, 1.0, 2.0], "stress_GPa": [-13.71, -6.58, 0.0, 6.06, 11.62], "volume_change_per_unit_strain": 1.8, "band_gap_eV": [2.986, 3.073, 3.146, 3.145, 3.042], "rise_of_the_valence_top_beyond_its_mean_slope_meV": [14, 3, 0, 62, 158], "charge_0": {"change_in_formation_energy_meV": [-91, -28, 0, -2, -30], "mean_distance_from_B_to_its_3_nearest_C_Å": [1.621, 1.629, 1.636, 1.643, 1.651], "mean_distance_from_B_to_its_3_nearest_Si_Å": [1.912, 1.918, 1.924, 1.93, 1.936]}, "charge_-1": {"change_in_formation_energy_meV": [-212, -91, 0, 5, -42], "mean_distance_from_B_to_its_3_nearest_C_Å": [1.679, 1.687, 1.695, 1.703, 1.711], "mean_distance_from_B_to_its_3_nearest_Si_Å": [1.915, 1.923, 1.931, 1.939, 1.947]}, "charge_-2": {"change_in_formation_energy_meV": [-226, -100, 0, -44, -167], "mean_distance_from_B_to_its_3_nearest_C_Å": [1.746, 1.758, 1.77, 1.782, 1.795], "mean_distance_from_B_to_its_1_nearest_B_Å": [1.736, 1.751, 1.766, 1.781, 1.796]}, "(0/-1)_above_the_valence_band_eV": [1.336, 1.394, 1.457, 1.464, 1.445], "(-1/-2)_above_the_valence_band_eV": [1.778, 1.784, 1.792, 1.743, 1.667]}, "uniaxial_stress_along_[1 0 0]_unless_another_is_named": {"strain_%": [-1.0, 0.0, 1.0], "stress_GPa": [-5.12, 0.0, 4.87], "volume_change_per_unit_strain": 0.71, "band_gap_eV": [3.04, 3.146, 3.068], "rise_of_the_valence_top_beyond_its_mean_slope_meV": [55, 0, 50], "charge_0": {"direction": ["[1 1 0]", null, "[1 0 0]"], "change_in_formation_energy_meV": [-24, 0, -6], "mean_distance_from_B_to_its_3_nearest_C_Å": [1.635, 1.636, 1.642], "mean_distance_from_B_to_its_3_nearest_Si_Å": [1.923, 1.924, 1.93]}, "charge_-1": {"direction": ["[1 1 0]", null, "[1 0 0]"], "change_in_formation_energy_meV": [-102, 0, -35], "mean_distance_from_B_to_its_3_nearest_C_Å": [1.694, 1.695, 1.702], "mean_distance_from_B_to_its_3_nearest_Si_Å": [1.93, 1.931, 1.937]}, "charge_-2": {"direction": ["[1 0 0]", null, "[1 1 0]"], "change_in_formation_energy_meV": [-150, 0, -68], "mean_distance_from_B_to_its_3_nearest_C_Å": [1.762, 1.77, 1.773], "mean_distance_from_B_to_its_1_nearest_B_Å": [1.767, 1.766, 1.775]}, "(0/-1)_above_the_valence_band_eV": [1.379, 1.457, 1.428], "(-1/-2)_above_the_valence_band_eV": [1.744, 1.792, 1.759]}}, "run_times": ["HSE06 relaxation and search for lower states of the perfect supercell, in the DFT code (400 atoms): 36 s on one H200.", "HSE06 relaxation and search for lower states, in the DFT code, 3 runs (400 atoms): 34 to 40 s each on one H100.", "HSE06 relaxations and searches for lower states under strain of the perfect supercell, in the DFT code, 3 runs (400 atoms): 63 to 113 s each on one H200.", "HSE06 relaxations and searches for lower states under strain of the perfect supercell, in the DFT code (400 atoms): 61 s on one H100.", "HSE06 relaxations and searches for lower states under strain, in the DFT code, 3 runs (400 atoms): 202 to 216 s each on one H100.", "DD-r²SCAN relaxation and search for lower states of the perfect supercell, in the DFT code (400 atoms): 45 s on one H100.", "DD-r²SCAN relaxation and search for lower states, in the DFT code, 3 runs (400 atoms): 46 to 50 s each on one H100.", "r²SCAN relaxation and search for lower states of the perfect supercell, in the DFT code (400 atoms): 122 s on 16 vCPUs (AMD EPYC).", "r²SCAN relaxation and search for lower states, in the DFT code, 3 runs (400 atoms): 114 to 523 s each on 16 vCPUs (AMD EPYC, Intel Xeon)."]}